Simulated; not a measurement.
{"series": "Knocking Cl, kicked with any ligands of its own, off a rearranged form of bare monoclinic HfO₂(001), along the normal, after a modification (added HCl)", "what_changes": "the coverage, and with it the site", "about": "These values are gathered from the members' own records, and the series may have further members that aren't given here. A pair of members is compared in the methods that have both. The methods disagree on it if two put it in opposite orders, each by more than any stated margin, and it's otherwise too close to tell if one is within that margin. Signs are counted likewise. A percentage is null where the mean size is within the margin. Agreement between methods doesn't show that they're right.", "quantities": [{"quantity": "the frozen removal energy, in eV", "methods_and_checks": ["In VASP, on few k-points. The energy to take the kicked atoms far away with every atom frozen, theirs and the slab's, as single points on the r²SCAN structure. The slab and the free atoms are each neutral, and each the lowest that a few starting spins led to. The other methods start from r²SCAN's electronic states, and only rVV10 has long-range dispersion. Nothing relaxes, so it's more than a desorption energy. It can't be measured."], "members": [{"member": "1 in the cell, or 0.9 per nm²: Cl from atom 96, with 2 bonds to Hf", "note": "Its own record lists doubts.", "r²SCAN": 5.91, "r²SCAN+rVV10": 6.06, "PBEsol": 5.97, "RPBE": 5.3, "HSE06": 5.78}, {"member": "9 in the cell, or 8.5 per nm²: HCl from atom 96, with 0 bonds to the rest", "r²SCAN": 0.15, "r²SCAN+rVV10": 0.24, "PBEsol": 0.15, "RPBE": -0.01, "HSE06": 0.09}], "agreement": {"margin": 0.1, "all methods": {"on_each_member's_sign": {"agree": 1, "disagree": 0, "too_close_to_tell": 1}, "on_each_pair's_order": {"agree": 1, "disagree": 0}}, "r²SCAN+rVV10 against r²SCAN": {"on_each_member's_sign": {"agree": 2, "disagree": 0}, "on_each_pair's_order": {"agree": 1, "disagree": 0}, "mean_difference": 0.12, "mean_absolute_difference_as_percent_of_the_mean_size": 4.0, "mean_absolute_difference_in_changes_between_members_as_percent_of_their_mean_size": 1.0}, "PBEsol against r²SCAN": {"on_each_member's_sign": {"agree": 2, "disagree": 0}, "on_each_pair's_order": {"agree": 1, "disagree": 0}, "mean_difference": 0.03, "mean_absolute_difference_as_percent_of_the_mean_size": 1.0, "mean_absolute_difference_in_changes_between_members_as_percent_of_their_mean_size": 1.0}, "RPBE against r²SCAN": {"on_each_member's_sign": {"agree": 1, "disagree": 0, "too_close_to_tell": 1}, "on_each_pair's_order": {"agree": 1, "disagree": 0}, "mean_difference": -0.385, "mean_absolute_difference_as_percent_of_the_mean_size": 12.7, "mean_absolute_difference_in_changes_between_members_as_percent_of_their_mean_size": 7.8}, "HSE06 against r²SCAN": {"on_each_member's_sign": {"agree": 1, "disagree": 0, "too_close_to_tell": 1}, "on_each_pair's_order": {"agree": 1, "disagree": 0}, "mean_difference": -0.095, "mean_absolute_difference_as_percent_of_the_mean_size": 3.1, "mean_absolute_difference_in_changes_between_members_as_percent_of_their_mean_size": 1.2}}}]}